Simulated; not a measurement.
{"film": "amorphous In–Ga–Zn oxide (In:Ga:Zn = 5:1:6)", "defect": "one added F", "series": "Added F atoms in amorphous In–Ga–Zn oxide (In:Ga:Zn = 5:1:6), from site to site", "method": "Plane-wave PAW DFT in our DFT code, at the one k-point (¼, ¼, ¼) and at the film's own fixed lattice. r²SCAN found the structures, with the middle of a smooth cutoff at 330 eV in the searches and then at 540 eV. HSE06, DD-PBE0 and HISS are single points at those structures, at 510 eV. DD-PBE0 has 1/ε∞ = 0.256 of exact exchange, by the film's calculated ε∞, and HISS is a double range-separated hybrid. An even number of electrons was relaxed without spin, and then tested for a lower magnetic state in r²SCAN, but not in the hybrids. \"HSE06, relaxed\" is no single point, but has each structure converged again in HSE06. At each charge DFT relaxed starting structures about the site. Where a first round of those gave a form of the wanted sort, with an even number of electrons, a learned potential proposed more. The lowest form of that sort was taken, which needn't be the lowest in the cell. Where hops were searched, it then settled, step by step, into any lower minimum that it reaches with its charge kept, either over less than 0.2 eV or, if that minimum is no hop away, by a way no higher than its lowest hop. The film wasn't annealed about it. Only the ion F⁻ was searched, between the film's atoms or in the place of an O that it pushes out. The first starts lay within about 3.5 Å of the chosen O, and were followed wherever they relaxed to. A hop moves the defect by over 1.5 Å, or changes which anions are bonded to each other. It keeps its charge all the way, and in r²SCAN has a barrier back of at least 0.15 eV. Ways on which the charge leaves for a band weren't aimed at, and don't count. A move of under 2.5 Å counts only if the ion both loses a metal and gains one. Changing places with an O was hardly searched. A hop may only cross the void that it's in, and leaving that can take several times as much, so the lowest doesn't show how mobile it is. A hop's barrier is r²SCAN's highest saddle over the start, with no zero-point energy or correction for images. Where it has several, those within 0.1 eV of that one were tested too, and some lower ones, as where its prefactor is large. Its rate adds the waiting time over any of them that lengthens the wait by a quarter or more in some method. An untested one may still be the slowest. A rate is along that one way, and counts no time in any minimum but the start. A hop's end may fall further. A single hop may be undone, so these aren't the activation energies of diffusion. Climbing-image nudged elastic bands (NEBs) ran towards the likeliest neighbouring minima. A saddle was sought at each hump, and any that converged was relaxed down both sides, until saddles, or NEBs with no hump, joined the two ends, or a few rounds had run. The lowest hops found are given, with each sort of end in turn. Rates are from harmonic transition-state theory with quantum modes and no thermal expansion, times Skodje and Truhlar's tunnelling factor for a parabolic barrier. A prefactor is one saddle's rate divided by exp(−barrier/kT), so it includes the zero-point energy, which the barrier leaves out. Every method's rate has r²SCAN's prefactor, in which any other mode within 15 cm⁻¹ of zero counts as 15. The modes are the whole cell's, at the lower cutoff. Structures and charges are r²SCAN's. A way that was still unjoined after a few rounds of NEBs was dropped, unless those put it under every joined hop, in which case more were run. In, Ga and Zn count as bonded to O, F or N within 2.65, 2.35 and 2.5 Å, and to Cl within 0.35 more. Two anions are bonded within 2.1 Å, or 2.3 with Cl. A metal's count of O leaves out an added O₂. Its bond to O is broken or made if it passes that length by 0.15 Å on both sides.", "film's_making": "The film is modelled by 7 cubic, periodic and stoichiometric cells of 162 atoms, with no surface and no hydrogen of their own. A learned potential cooled each from a melt, at 10 K/ps from 1,900 to 700 K, at no pressure. 1 more of this film's cells was dropped for beginning to crystallise. r²SCAN relaxed the cells to zero pressure, though a cube keeps a shear stress of about 1 GPa, and aged them: it put a vacancy (neutral, and +2) or a proton at each O, or a hydride beside each metal atom, relaxed, undid that and relaxed again, and kept any form that was over 0.04 eV lower with no O–O or metal–metal bond. A wider search can still find lower ones. A sputtered or ALD film isn't made so, and its structure may differ.", "known_errors": "At 14 sites of seven such defects in two compositions, r²SCAN's search was repeated with about twice the starts and paths. Two, of F and Cl in an O's place, found lower starts and hadn't ended. Of the others' 14 lowest barriers, eight stayed within 0.05 eV, and six fell, by 3 to 23%, so a lower hop is often missed. Converged again in cells four times as large, in r²SCAN at the lower cutoff, 13 barriers moved by 0.06 eV (root mean square; 4% of their mean), and one of them by about 20%. Another, which moves 26 atoms, didn't converge there. At the same structures, 94 r²SCAN barriers, none of them O₂'s, differed in VASP by 0.05 eV (root mean square; 4% of their mean), and the oxide ion's by 9%. Against the RPA at the same structures, 131 barriers of F, Cl, N₂ and the oxide ion differed by 8% in r²SCAN, 4% in HSE06, 5% in DD-PBE0 and 14% in HISS (root mean squares, over their mean of 1.3 eV). These defects' prefactors weren't tested, and nor was the harmonic approximation.", "lab_check": "We know of no measured barrier or rate that is surely this defect's, so these values are unchecked.", "cell": {"atoms": "In30 Ga6 Zn36 O90", "side_Å": 12.66, "film's_density_g/cm³": 6.14}, "site": "cell 1, site 137, an O that was chosen at random, apart from its cell's others", "charges": [{"charge": "−1", "start": {"it_is": "a fluoride ion", "its_anions": [{"atom": "F", "its_metals_(and_how_many_O_each_has)": "Ga at 1.98 Å (4 O), Zn at 2.12 Å (3 O), Zn at 2.14 Å (5 O)", "Bader_charge_e": -0.81}]}, "search": "21 relaxations at neighbouring places, 26 NEBs and 28 saddles, some of which may be the same", "hops": [{"hop": "F moves to another place", "its_move_Å": 2.33, "its_metals": {"kept": "none", "lost": "GaZn2", "gained": "GaZn"}, "saddles_on_the_way": 2, "film's_change": {"furthest_move": "F by 2.33 Å", "move_over_0.5_Å": "1 F, 1 Zn and 1 O", "bonds_broken": "2 Zn–O", "bonds_made": "3 In–O and 2 Zn–O"}, "saddle": {"its_unstable_mode_moves_most": "F", "its_anions": [{"atom": "F", "its_metals_(and_how_many_O_each_has)": "Ga at 1.90 Å (4 O)", "Bader_charge_e": -0.81}], "atoms_within_3.5_Å_of_the_moving_F_xyz": "F 0.00 0.00 0.00; Ga -0.70 -1.72 -0.37; O -1.63 -0.69 -1.72; O 0.04 -2.07 1.39; Zn 2.15 0.59 -1.34; O 0.27 1.26 2.30; O 1.16 2.23 -1.02; O 2.66 -0.06 0.55; In 1.47 -0.60 2.23; Zn 1.22 2.35 0.89; Ga -1.56 0.82 2.27; Zn -2.87 0.54 -0.83; O -2.95 0.20 1.15; Zn -0.62 2.96 -1.40; O 0.11 -3.01 -1.43", "imaginary_wavenumber_cm⁻¹": 106}, "end": {"it_is": "a fluoride ion", "its_anions": [{"atom": "F", "its_metals_(and_how_many_O_each_has)": "Ga at 1.90 Å (4 O), Zn at 2.38 Å (4 O)", "Bader_charge_e": -0.8}]}, "end_over_the_start_eV": {"r²SCAN": -0.26, "HSE06": -0.21, "DD-PBE0": -0.2, "HISS": -0.05, "HSE06, relaxed": -0.19}, "barrier_eV": {"r²SCAN": 0.23, "HSE06": 0.24, "DD-PBE0": 0.25, "HISS": 0.37, "HSE06, relaxed": 0.24}, "barrier's_range_across_methods": {"eV": 0.14, "percent_of_their_mean": 54}, "zero-point_change_eV": -0.03, "rates": {"100 °C": {"prefactor_THz": 4.9, "log10_of_the_rate_per_second": {"r²SCAN": 9.6, "HSE06": 9.4, "DD-PBE0": 9.3, "HISS": 7.7, "HSE06, relaxed": 9.4}, "range_in_decades": 1.9}, "250 °C": {"prefactor_THz": 4.3, "log10_of_the_rate_per_second": {"r²SCAN": 10.4, "HSE06": 10.3, "DD-PBE0": 10.2, "HISS": 9.1, "HSE06, relaxed": 10.3}, "range_in_decades": 1.4}, "400 °C": {"prefactor_THz": 4.0, "log10_of_the_rate_per_second": {"r²SCAN": 10.9, "HSE06": 10.8, "DD-PBE0": 10.7, "HISS": 9.8, "HSE06, relaxed": 10.8}, "range_in_decades": 1.1}}}, {"hop": "F moves to another place", "its_move_Å": 2.89, "its_metals": {"kept": "Zn", "lost": "GaZn", "gained": "GaZn"}, "saddles_on_the_way": 3, "film's_change": {"furthest_move": "F by 2.89 Å", "move_over_0.5_Å": "1 F, 7 O, 3 Zn and 1 In", "bonds_broken": "1 In–O and 3 Zn–O", "bonds_made": "4 In–O and 3 Zn–O"}, "saddle": {"its_unstable_mode_moves_most": "F", "its_anions": [{"atom": "F", "its_metals_(and_how_many_O_each_has)": "Ga at 1.91 Å (4 O), Zn at 1.94 Å (4 O), Zn at 2.06 Å (4 O)", "Bader_charge_e": -0.79}], "atoms_within_3.5_Å_of_the_moving_F_xyz": "F 0.00 0.00 0.00; Ga 0.38 -0.47 -1.81; Zn 0.54 -0.28 1.84; Zn -0.58 1.94 -0.37; O 1.16 1.36 -1.71; O -1.30 -1.32 -1.71; O -0.80 1.13 2.15; O 1.24 -2.10 1.07; O -2.48 1.18 -0.30; Zn -2.73 -0.74 -0.47; O 1.88 -1.58 -1.85; O 2.35 0.96 2.00; O 0.41 3.39 0.49; Zn -2.35 2.03 1.52", "imaginary_wavenumber_cm⁻¹": 40}, "end": {"it_is": "a fluoride ion", "its_anions": [{"atom": "F", "its_metals_(and_how_many_O_each_has)": "Zn at 1.94 Å (3 O), Ga at 1.99 Å (4 O), Zn at 2.06 Å (4 O)", "Bader_charge_e": -0.78}]}, "end_over_the_start_eV": {"r²SCAN": 0.61, "HSE06": 0.63, "DD-PBE0": 0.64, "HISS": 0.74, "HSE06, relaxed": 0.64}, "barrier_eV": {"r²SCAN": 0.76, "HSE06": 0.79, "DD-PBE0": 0.79, "HISS": 0.91}, "barrier's_range_across_methods": {"eV": 0.14, "percent_of_their_mean": 18}, "zero-point_change_eV": -0.05, "rates": {"100 °C": {"prefactor_THz": 18.0, "log10_of_the_rate_per_second": {"r²SCAN": 2.9, "HSE06": 2.6, "DD-PBE0": 2.5, "HISS": 1.0}, "range_in_decades": 1.9}, "250 °C": {"prefactor_THz": 15.0, "log10_of_the_rate_per_second": {"r²SCAN": 5.8, "HSE06": 5.6, "DD-PBE0": 5.5, "HISS": 4.4}, "range_in_decades": 1.4}, "400 °C": {"prefactor_THz": 14.0, "log10_of_the_rate_per_second": {"r²SCAN": 7.4, "HSE06": 7.3, "DD-PBE0": 7.2, "HISS": 6.3}, "range_in_decades": 1.1}}, "notes": ["At the saddle, a run in relaxed HSE06 failed."]}], "barriers_of_the_other_hops_that_were_found,_in_r²SCAN_at_the_lower_cutoff_eV": [1.33, 1.43, 1.45, 1.78, 2.1, 2.22], "notes": ["r²SCAN's search also met a minimum 0.26 eV under the start, with the defect 2.3 Å away and 3 of the atoms moved by over 0.5 Å."]}], "note_on_the_runs": "A run of rough relaxations has up to four, with the time of all and the steps of the longest.", "run_times": ["rough r²SCAN relaxations of a search, in our DFT code, 6 runs (163 atoms): 271 to 1,751 s each on 4 vCPUs (Intel Xeon).", "rough r²SCAN bands, with their saddles and descents, in our DFT code, 26 runs (163 atoms): 369 to 8,341 s each on 4 vCPUs (AMD EPYC, Intel Xeon).", "r²SCAN saddle search and single point, in our DFT code, 2 runs (163 atoms): 208 to 229 s each on 8 vCPUs (AMD EPYC).", "single points in HSE06, DD-PBE0, HISS, with the search for lower states, in our DFT code, 4 runs (163 atoms): 37 to 64 s each on one H100.", "HSE06 saddle search and single point, in our DFT code (163 atoms): 51 s on one H100.", "r²SCAN relaxation and single point, in our DFT code, 2 runs (163 atoms): 178 to 230 s each on 8 vCPUs (AMD EPYC).", "HSE06 relaxation and single point, in our DFT code, 2 runs (163 atoms): 25 to 30 s each on one H100.", "the whole cell's rough r²SCAN force constants, by finite differences, in our DFT code, 3 runs (163 atoms): 193 to 200 s each on one H100."]}